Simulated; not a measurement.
{"formula": "CuMnS4", "space_group": "P2_1/c", "property": "plasma frequency and Fermi velocity", "method": {"name": "r²SCAN", "program": "The DFT code and BoltzTraP2 26.3.1", "known_error": "In our tests on 28 metals, its plasma frequencies missed the measured ones by 13% in the median and were mostly too high, most of all in the magnets Fe and FeSn, at 1.7 and 2.6 times the measured."}, "notes": ["BoltzTraP2 interpolated the bands from 732 irreducible k-points. The sums over the Fermi surface are at 300 K, without spin–orbit coupling. The plasma frequency is Drude's, unscreened. All electrons are taken to have one mean free path λ, which isn't calculated. Correlations that make electrons heavier are left out.", "These are the figures of the magnetic order that is given, and can change much with that order.", "The remaining notes are on the crystal's structure and ground state.", "Without a U, r²SCAN can turn an insulating sulfide or selenide with moments into a metal, as r²SCAN did GaV₄S₈ in our tests, though most such metals had no gap in HSE06 either.", "r²SCAN can give a metal moments that are too large, or that the real one lacks, and can choose the wrong order."], "values": {"plasma_frequency_eV": 3.03, "rms_fermi_velocity_1e5_m_per_s": 4.52, "resistivity_times_mean_free_path_1e-16_ohm_m2": 24.6, "lowest_plasma_frequency_eV": 2.93, "highest_plasma_frequency_eV": 3.09, "resistivity_times_mean_free_path_along_best_axis_1e-16_ohm_m2": 23.6, "resistivity_times_mean_free_path_along_worst_axis_1e-16_ohm_m2": 26.8, "spin_polarisation_of_current_percent": 78}, "structure": {"cell": {"a": 5.876, "b": 5.91, "c": 5.925, "beta": 90.3}, "sites": [["Cu", "2a", 0, 0, 0], ["Mn", "2d", 0.5, 0, 0.5], ["S", "4e", 0.0968, 0.1025, 0.3985], ["S", "4e", 0.3929, 0.5981, 0.4025]], "relaxed_in": "r²SCAN", "starting_structure": "a guess, made by putting other elements into another crystal's structure, and relaxing or resizing it with learned potentials"}, "ground_state": {"method": "r²SCAN", "program": "dft", "energy_above_hull_meV_per_atom": 59, "magnetic_order": "ferromagnetic"}, "notes_on_the_results": {"notes": ["The plasma frequency is 3.09 eV at 12° from the normal to the ab plane, 3.07 along b and 2.93 at 12° from a, with a root mean square of 3.03.", "The resistivity times λ is 23.6 × 10⁻¹⁶ Ω m² at 9° from the normal to the ab plane, 23.8 along b and 26.8 at 9° from a, with a harmonic mean of 24.6.", "The mean plasma frequency is 2.86 eV for the majority spin and 1.00 eV for the minority spin, which add in squares. In these sums the two spins have 0.25 and 0.04 states per eV and atom, with root-mean-square velocities of 4.63 and 3.85 × 10⁵ m/s. With one relaxation time, the current's spin polarisation is 78%, in favour of the majority spin."]}, "run_times": {"this_property": ["r²SCAN single point with band energies, 6 runs (12 atoms, 420 k-points, spin-polarised): from 25 s (bands at 109 k-points) to 43 s (bands at 320 k-points) on 16 vCPUs (AMD EPYC), summing to 3.6 min.", "BoltzTraP2, band interpolation and Boltzmann transport, 3 runs (12 atoms): from 5 s (6 bands, 109 irreducible k-points) to 7 s (7 bands, 732 irreducible k-points) on 4 vCPUs (AMD EPYC), summing to 18 s.", "Together these used 59 vCPU-minutes."]}}